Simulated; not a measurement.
{"film": "amorphous In–Ga oxide (In:Ga = 1:1)", "defect": "an added N₂ molecule", "series": "N₂ molecules in amorphous In–Ga oxide (In:Ga = 1:1), from site to site", "method": "Plane-wave PAW DFT in our DFT code, at the one k-point (¼, ¼, ¼) and at the film's own fixed lattice. r²SCAN found the structures, with the middle of a smooth cutoff at 330 eV in the searches and then at 540 eV. HSE06, DD-PBE0 and HISS are single points at those structures, at 510 eV. DD-PBE0 has 1/ε∞ = 0.275 of exact exchange, by the film's calculated ε∞, and HISS is a double range-separated hybrid. An even number of electrons was relaxed without spin, and then tested for a lower magnetic state in r²SCAN, but not in the hybrids. \"HSE06, relaxed\" is no single point, but has each structure converged again in HSE06. At each charge DFT relaxed starting structures about the site. Where a first round of those gave a form of the wanted sort, with an even number of electrons, a learned potential proposed more. The lowest form of that sort was taken, which needn't be the lowest in the cell. Where hops were searched, it then settled, step by step, into any lower minimum that it reaches with its charge kept, either over less than 0.2 eV or, if that minimum is no hop away, by a way no higher than its lowest hop. The film wasn't annealed about it. Only whole, neutral N₂ was searched. The first starts lay within about 3.5 Å of the chosen O, and were followed wherever they relaxed to. No dispersion correction was added, which would lower a molecule's energy in the film. Its turning and rattling are treated as harmonic vibrations, which is crude in a wide void. A hop moves the defect by over 1.5 Å, or changes which anions are bonded to each other. It keeps its charge all the way, and in r²SCAN has a barrier back of at least 0.15 eV. Ways on which the charge leaves for a band weren't aimed at, and don't count. A hop may only cross the void that it's in, and leaving that can take several times as much, so the lowest doesn't show how mobile it is. It starts beside its cell's widest void, so the barriers to leaving that are probably higher than those between narrower places. A hop's barrier is r²SCAN's highest saddle over the start, with no zero-point energy or correction for images. Where it has several, those within 0.1 eV of that one were tested too, and some lower ones, as where its prefactor is large. Its rate adds the waiting time over any of them that lengthens the wait by a quarter or more in some method. An untested one may still be the slowest. A rate is along that one way, and counts no time in any minimum but the start. A hop's end may fall further. A single hop may be undone, so these aren't the activation energies of diffusion. Climbing-image nudged elastic bands (NEBs) ran towards the likeliest neighbouring minima. A saddle was sought at each hump, and any that converged was relaxed down both sides, until saddles, or NEBs with no hump, joined the two ends, or a few rounds had run. The lowest hops found are given, with each sort of end in turn. Rates are from harmonic transition-state theory with quantum modes and no thermal expansion, times Skodje and Truhlar's tunnelling factor for a parabolic barrier. A prefactor is one saddle's rate divided by exp(−barrier/kT), so it includes the zero-point energy, which the barrier leaves out. Every method's rate has r²SCAN's prefactor, in which any other mode within 15 cm⁻¹ of zero counts as 15. The modes are the whole cell's, at the lower cutoff. Structures and charges are r²SCAN's. A way that was still unjoined after a few rounds of NEBs was dropped, unless those put it under every joined hop, in which case more were run. In, Ga and Zn count as bonded to O, F or N within 2.65, 2.35 and 2.5 Å, and to Cl within 0.35 more. Two anions are bonded within 2.1 Å, or 2.3 with Cl. A metal's count of O leaves out an added O₂. Its bond to O is broken or made if it passes that length by 0.15 Å on both sides.", "film's_making": "The film is modelled by 8 cubic, periodic and stoichiometric cells of 180 atoms, with no surface and no hydrogen of their own. A learned potential cooled each from a melt, at 10 K/ps from 1,900 to 700 K, at no pressure. r²SCAN relaxed the cells to zero pressure, though a cube keeps a shear stress of about 1 GPa, and aged them: it put a vacancy (neutral, and +2) or a proton at each O, or a hydride beside each metal atom, relaxed, undid that and relaxed again, and kept any form that was over 0.04 eV lower with no O–O or metal–metal bond. A wider search can still find lower ones. A sputtered or ALD film isn't made so, and its structure may differ.", "known_errors": "At 14 sites of seven such defects in two compositions, r²SCAN's search was repeated with about twice the starts and paths. Two, of F and Cl in an O's place, found lower starts and hadn't ended. Of the others' 14 lowest barriers, eight stayed within 0.05 eV, and six fell, by 3 to 23%, so a lower hop is often missed. Converged again in cells four times as large, in r²SCAN at the lower cutoff, 13 barriers moved by 0.06 eV (root mean square; 4% of their mean), and one of them by about 20%. Another, which moves 26 atoms, didn't converge there. At the same structures, 94 r²SCAN barriers, none of them O₂'s, differed in VASP by 0.05 eV (root mean square; 4% of their mean), and the oxide ion's by 9%. Against the RPA at the same structures, 131 barriers of F, Cl, N₂ and the oxide ion differed by 8% in r²SCAN, 4% in HSE06, 5% in DD-PBE0 and 14% in HISS (root mean squares, over their mean of 1.3 eV). These defects' prefactors weren't tested, and nor was the harmonic approximation.", "lab_check": "We know of no measured barrier or rate that is surely this defect's, so these values are unchecked.", "cell": {"atoms": "In36 Ga36 O108", "side_Å": 13.31, "film's_density_g/cm³": 6.02}, "site": "cell 4, site 160, an O that was chosen beside its cell's widest void", "charges": [{"charge": "0", "start": {"it_is": "an N₂ molecule", "bonds": ["N–N at 1.093 Å"], "its_anions": [{"atom": "N", "its_metals_(and_how_many_O_each_has)": "none", "Bader_charge_e": -0.02}, {"atom": "N", "its_metals_(and_how_many_O_each_has)": "none", "Bader_charge_e": -0.05}]}, "search": "12 relaxations at neighbouring places, 18 NEBs and 8 saddles, some of which may be the same", "hops": [{"hop": "N₂ moves to another place", "its_move_Å": 5.14, "saddles_on_the_way": 4, "film's_change": {"furthest_move": "N by 5.47 Å", "move_over_0.5_Å": "2 N, 2 O and 1 In", "bonds_broken": "2 In–O", "bonds_made": "2 In–O and 1 Ga–O"}, "saddle": {"its_unstable_mode_moves_most": "N", "bonds": ["N–N at 1.097 Å"], "its_anions": [{"atom": "N", "its_metals_(and_how_many_O_each_has)": "none", "Bader_charge_e": -0.02}, {"atom": "N", "its_metals_(and_how_many_O_each_has)": "In at 2.46 Å (5 O)", "Bader_charge_e": -0.07}], "atoms_within_3.5_Å_of_the_moving_N_xyz": "N 0.00 0.00 0.00; N 0.58 -0.11 0.93; In 1.15 1.42 -1.64; O 2.22 -0.42 -1.26; O -0.73 -2.11 1.42; O 1.27 2.32 0.51; O -1.54 1.07 1.96; O 0.08 -2.13 -1.72; Ga 0.27 -2.77 -0.04; Ga -1.72 -0.70 2.19; O -0.94 1.98 -1.92; In 0.04 2.45 2.11; Ga 3.39 -0.30 0.12", "imaginary_wavenumber_cm⁻¹": 90}, "end": {"it_is": "an N₂ molecule", "bonds": ["N–N at 1.092 Å"], "its_anions": [{"atom": "N", "its_metals_(and_how_many_O_each_has)": "none", "Bader_charge_e": -0.03}, {"atom": "N", "its_metals_(and_how_many_O_each_has)": "In at 2.49 Å (4 O)", "Bader_charge_e": -0.08}]}, "end_over_the_start_eV": {"r²SCAN": 1.59, "HSE06": 1.61, "DD-PBE0": 1.61, "HISS": 1.7, "HSE06, relaxed": 1.61}, "barrier_eV": {"r²SCAN": 2.14, "HSE06": 2.13, "DD-PBE0": 2.11, "HISS": 2.13, "HSE06, relaxed": 2.12}, "barrier's_range_across_methods": {"eV": 0.03, "percent_of_their_mean": 1}, "zero-point_change_eV": 0.02, "other_saddles_that_slow_it": [{"over_r²SCAN's_highest_eV": {"r²SCAN": -0.08, "HSE06": -0.09, "DD-PBE0": -0.09, "HISS": -0.09}, "imaginary_wavenumber_cm⁻¹": 80, "zero-point_change_eV": 0.03, "prefactor_THz": {"100 °C": 0.49, "250 °C": 0.58, "400 °C": 0.62}}], "rates": {"100 °C": {"prefactor_THz": 1.1, "log10_of_the_rate_per_second": {"r²SCAN": -17.0, "HSE06": -16.7, "DD-PBE0": -16.6, "HISS": -16.8, "HSE06, relaxed": -16.7}, "range_in_decades": 0.4}, "250 °C": {"prefactor_THz": 1.2, "log10_of_the_rate_per_second": {"r²SCAN": -8.7, "HSE06": -8.5, "DD-PBE0": -8.4, "HISS": -8.6, "HSE06, relaxed": -8.5}, "range_in_decades": 0.3}, "400 °C": {"prefactor_THz": 1.3, "log10_of_the_rate_per_second": {"r²SCAN": -4.1, "HSE06": -4.0, "DD-PBE0": -3.9, "HISS": -4.0, "HSE06, relaxed": -3.9}, "range_in_decades": 0.2}}, "notes": ["Its rates count the other saddle given too, while the barrier and the prefactor beside them are those of r²SCAN's highest alone. A height over it is from single points at both saddles, as the search left them, with spin tested only at a narrow gap. Relaxed HSE06 takes HSE06's."]}], "barriers_of_the_other_hops_that_were_found,_in_r²SCAN_at_the_lower_cutoff_eV": [2.48, 4.1]}], "note_on_the_runs": "A run of rough relaxations has up to four, with the time of all and the steps of the longest.", "run_times": ["rough r²SCAN relaxations of a search, in our DFT code, 3 runs (182 atoms): 758 to 1,241 s each on 4 vCPUs (AMD EPYC).", "rough r²SCAN bands, with their saddles and descents, in our DFT code, 18 runs (182 atoms): 565 to 5,110 s each on 4 vCPUs (AMD EPYC, Intel Xeon).", "r²SCAN saddle search and single point, in our DFT code (182 atoms): 505 s on 8 vCPUs (AMD EPYC 9755).", "single points in HSE06, DD-PBE0, HISS, with the search for lower states, in our DFT code, 2 runs (182 atoms): 41 to 42 s each on one H100.", "HSE06 saddle search and single point, in our DFT code (182 atoms): 35 s on one H100.", "r²SCAN relaxation and single point, in our DFT code (182 atoms): 349 s on 8 vCPUs (AMD EPYC 9755).", "HSE06 relaxation and single point, in our DFT code (182 atoms): 24 s on one H100.", "the whole cell's rough r²SCAN force constants, by finite differences, in our DFT code, 3 runs (182 atoms): 232 to 292 s each on one H100.", "single points in r²SCAN, HSE06, DD-PBE0, HISS, with the search for lower states, in our DFT code, 2 runs (182 atoms): 50 to 58 s each on one H100."]}